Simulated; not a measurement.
{"formula": "V3AlC", "space_group": "Cmcm", "property": "phonon spectrum", "method": {"name": "harmonic phonons by finite displacements in r²SCAN", "program": "The DFT code for the forces and phonopy 4.13 for the interpolation, with our own scripts for the force constants and sums", "known_error": "In our tests on crystals that r²SCAN makes magnetic metals, the highest optical frequency at Γ, without any longitudinal shift, was typically 4% from the measured one and at worst 19% (12 crystals), but it gave a stable ferromagnet (hcp Co) a large imaginary mode in two programs."}, "notes": ["The force constants are from frozen waves at 14 distinct wavevectors, on a superlattice that is at least 11 Å across.", "The k-mesh stands for a supercell 47 Å across, and not the 48 or more that we aim at in a metal, to keep within our limits on one calculation's memory and time.", "The electrons are smeared by 0.15 eV, which weakens any anomaly that comes from the Fermi surface.", "The sums over the modes are given whether or not the crystal survives to each temperature, and leave out anharmonicity, thermal expansion, the electrons' part and the spins' part.", "The k-points can move a metal's low modes far: in our tests a denser mesh raised one by half in one metal, and made a large imaginary one real in another.", "The spectrum is that of this magnetic state, and weak moments that the real metal lacks could hide an instability.", "An instability that the Fermi surface causes between the calculated wavevectors could be missed, as could a weak one to a uniform strain.", "The Debye temperature is that of a Debye spectrum with the same mean frequency, and can lie far from the usual one, which rests on the sound waves.", "The dispersion's lines are in the reciprocal axes of the conventional cell, and run from Γ up to the wave that doubles the primitive cell. A point with * is interpolated, which is least sure for the lowest branches, and can make a real mode imaginary.", "Wavevectors q are in the reciprocal axes of the conventional cell. After ≡ comes the shortest equivalent one."], "caution": "The crystal's structure or ground state is in some doubt; see the notes after the results.", "structure": {"cell": {"a": 2.92, "b": 10.242, "c": 8.147}, "sites": [["V", "4c", 0, 0.0357, 0.25], ["V", "8f", 0, 0.3701, 0.0285], ["Al", "4c", 0, 0.7511, 0.25], ["C", "4a", 0, 0, 0]], "relaxed_in": "r²SCAN", "starting_structure": "a guess, made by putting other elements into a known structure and scaling its cell"}, "values": {"has_imaginary_modes": false, "highest_frequency_cm-1": 733, "optical_frequencies_at_gamma_cm-1": [127, 143, 166, 168, 195, 205, 211, 225, 228, 229, 230, 237, 271, 285, 297, 312, 325, 357, 383, 410, 422, 615, 622, 685, 698, 698, 704], "frequencies_at_zone_boundary_cm-1": {"q = (0, 0, 1/2)": [66, 66, 89, 89, 148, 148, 197, 197, 217, 217, 228, 228, 232, 232, 236, 236, 293, 293, 318, 318, 376, 376, 416, 416, 614, 614, 692, 692, 701, 701], "q = (1, 0, 0) ≡ (0, 1, 0)": [114, 114, 122, 152, 166, 175, 179, 181, 185, 188, 220, 235, 242, 256, 260, 280, 294, 294, 299, 341, 363, 366, 402, 430, 622, 628, 678, 686, 686, 687], "q = (1, 0, 1/2) ≡ (0, 1, 1/2)": [118, 118, 146, 146, 172, 172, 185, 185, 209, 209, 223, 223, 241, 241, 261, 261, 299, 299, 318, 318, 366, 366, 417, 417, 621, 621, 682, 682, 687, 687], "q = (1/2, 1/2, 0)": [138, 159, 197, 198, 202, 205, 208, 246, 248, 250, 263, 266, 267, 280, 288, 297, 323, 348, 348, 362, 365, 378, 401, 415, 610, 612, 671, 678, 730, 732], "q = (1/2, 1/2, 1/2)": [141, 141, 194, 194, 224, 224, 236, 236, 257, 257, 259, 259, 272, 272, 293, 293, 328, 328, 364, 364, 373, 373, 405, 405, 608, 608, 675, 675, 732, 732]}, "dispersion_cm-1": {"(ζ, 0, 0)": {"ζ = 0": [0, 0, 0, 127, 143, 166, 168, 195, 205, 211, 225, 227, 229, 230, 237, 271, 285, 297, 312, 325, 357, 383, 410, 422, 615, 622, 685, 698, 698, 704], "ζ = 1/2": [134, 166, 192, 200, 200, 207, 212, 239, 250, 253, 256, 261, 278, 285, 285, 298, 320, 347, 350, 364, 368, 375, 403, 414, 610, 612, 671, 679, 731, 733], "ζ = 1": [114, 114, 122, 152, 166, 175, 179, 181, 185, 188, 220, 235, 242, 256, 260, 280, 294, 294, 299, 341, 363, 366, 402, 430, 622, 628, 678, 686, 686, 687]}, "(0, ζ, 0)": {"ζ = 0": [0, 0, 0, 127, 143, 166, 168, 195, 205, 211, 225, 227, 229, 230, 237, 271, 285, 297, 312, 325, 357, 383, 410, 422, 615, 622, 685, 698, 698, 704], "ζ = 1/2": [54, 79, 108, 142, 159, 170, 175, 179, 189, 207, 221, 230, 233, 246, 248, 274, 291, 297, 314, 330, 359, 375, 409, 427, 619, 626, 682, 692, 693, 695], "ζ = 1": [114, 114, 122, 152, 166, 175, 179, 181, 185, 188, 220, 235, 242, 256, 260, 280, 294, 294, 299, 341, 363, 366, 402, 430, 622, 628, 678, 686, 686, 687]}, "(0, 0, ζ)": {"ζ = 0": [0, 0, 0, 127, 143, 166, 168, 195, 205, 211, 225, 227, 229, 230, 237, 271, 285, 297, 312, 325, 357, 383, 410, 422, 615, 622, 685, 698, 698, 704], "ζ = 1/4*": [34, 45, 76, 99, 130, 178, 196, 201, 202, 207, 217, 228, 229, 230, 234, 263, 287, 296, 313, 323, 365, 382, 411, 421, 614, 619, 687, 696, 699, 703], "ζ = 1/2": [66, 66, 89, 89, 148, 148, 197, 197, 217, 217, 228, 228, 232, 232, 236, 236, 293, 293, 318, 318, 376, 376, 416, 416, 614, 614, 692, 692, 701, 701]}}, "density_of_states": {"bin_width_cm-1": 40, "percent_of_modes": [0, 1, 3, 7, 11, 14, 15, 8, 8, 7, 6, 0, 0, 0, 0, 7, 1, 10, 2]}, "mean_frequency_cm-1": 341, "mean_frequency_by_element_cm-1": {"V": 251, "Al": 322, "C": 628}, "debye_temperature_of_the_mean_frequency_K": 654, "widest_gap_cm-1": 178, "branch_groups": [{"branches": 22, "range_cm-1": [0, 383], "kinetic_energy_percent": {"V": 77, "Al": 20}}, {"branches": 2, "range_cm-1": [396, 430], "kinetic_energy_percent": {"Al": 77, "V": 23}}, {"branches": 2, "range_cm-1": [608, 628], "kinetic_energy_percent": {"C": 90, "V": 10}}, {"branches": 4, "range_cm-1": [669, 733], "kinetic_energy_percent": {"C": 91}}], "zero_point_energy_meV_per_atom": 63.4, "vibrational_free_energy_meV_per_atom": {"50 K": 63, "100 K": 62, "200 K": 54, "298 K": 38, "600 K": -47, "1000 K": -216}, "vibrational_entropy_J_per_K_mol_atoms": {"50 K": 0.6, "100 K": 3.6, "200 K": 11.9, "298 K": 19.0, "600 K": 34.2, "1000 K": 46.4}, "isochoric_heat_capacity_J_per_K_mol_atoms": {"50 K": 1.8, "100 K": 7.8, "200 K": 15.9, "298 K": 19.6, "600 K": 23.3, "1000 K": 24.3}, "isochoric_specific_heat_at_298_K_J_per_g_K": 0.511, "mean_on_site_force_constant_N_per_m": {"V": 222, "Al": 178, "C": 293}, "rms_displacement_along_one_axis_at_298_K_Å": {"V": 0.063, "Al": 0.069, "C": 0.065}, "rms_displacement_along_one_axis_at_0_K_Å": {"V": 0.039, "Al": 0.047, "C": 0.051}, "rms_displacement_by_axis_at_298_K_Å": {"V": {"a": 0.059, "b": 0.065, "c": 0.065}, "Al": {"a": 0.075, "b": 0.068, "c": 0.065}, "C": {"a": 0.06, "b": 0.067, "c": 0.068}}}, "ground_state": {"method": "r²SCAN", "program": "dft", "energy_above_hull_meV_per_atom": 68, "magnetic_order": "antiferromagnetic"}, "notes_on_the_results": {"notes": ["The zone's boundary is listed only where a wave doubles the cell. The softest mode there has 80% of its kinetic energy on V and 14% on Al, and moves the atoms mostly along b.", "The forces are those of its calculated antiferromagnetic order at 0 K.", "The remaining notes are on the crystal's structure and ground state.", "Only some starts reach its moments, and DFT often gives such a metal moments that the real one lacks, so this one's may not be real."]}, "run_times": {"this_property": ["r²SCAN single point, 67 runs (spin-polarised): from 22 s (20 atoms, 384 k-points) to 20 min (40 atoms, 192 k-points) on 16 vCPUs, summing to 8.4 h.", "r²SCAN single point, 34 runs (80 atoms, 96 k-points, spin-polarised): 6.9 to 26 min each on 32 vCPUs, summing to 8.8 h.", "phonopy, phonon spectrum and thermal properties from given force constants (10 atoms): 3 s on 4 vCPUs (AMD EPYC).", "phonopy, phonon density of states from given force constants (10 atoms): 3 s on 4 vCPUs (AMD EPYC).", "phonopy, phonon dispersion from given force constants (10 atoms): 3 s on 4 vCPUs (AMD EPYC).", "Together these used 417 vCPU-hours."]}}